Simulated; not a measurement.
{"property": "binding of a point defect to a dislocation", "host": "Au", "host_structure": "fcc", "dislocation": "1/2⟨110⟩ edge dislocation", "burgers_vector": "1/2⟨110⟩, 2.89 Å long", "line": "⟨112⟩", "glide_plane": "{111}", "defect": "Sb in place of Au", "series": ["Substitutes for Au, and its vacancy, at the 1/2⟨110⟩ edge dislocation in Au, by defect", "Sb in place of Au at the dislocations of Au, by dislocation", "Substitutional Sb at the 1/2⟨110⟩ edge dislocation in fcc elements, by host"], "definition": "The defect's energy in the perfect crystal less that at its best place found at the core, each over the same cell without it, so that a positive value means attraction. The defect is defined by the atoms added and removed, and may take any shape.", "cell": "A periodic cell of 744 atoms, 10.0 Å long along the line, has two straight dislocations of opposite sign. Each lies 26 Å from the nearest other, and the cell was strained to cancel its mean normal stresses across the line, which leaves shear stresses of up to 0.5 GPa. Like dislocations repeat every 45 Å on a glide plane, which makes a split or spread core narrower than a lone one. One dislocation takes the defect.", "method": "Plane-wave PAW DFT in our DFT code, at 0 K, with no vibrations or spin–orbit coupling. Every run has a cutoff of 330 eV (the middle of its fade, and below the program's default for many elements), with our DFT code's larger frozen core for Au, and Gaussian smearing of 0.25 eV. PBEsol relaxed the structures, at its own lattice. The values in r²SCAN and RPBE are single points on those, scaled to each one's own volume. Each supercell's energy follows our DFT code's search for lower electronic states, magnetic ones included. The reference is a perfect supercell of 288 atoms with the same length along the line. Forces are under 0.02 eV/Å, with the atoms over 12 Å across the line from the defect held, on a 1×1×2 k-mesh that is shifted by a quarter step. Half-shifted meshes of 2×2×6 and 3×3×6 in the two cells, run from the same moments with no new search, change PBEsol's binding by +0.08 eV, which is added to each method's value. They also decide between places within 0.08 eV.", "search": "At the core the learned potential PET-MAD made 38 relaxations, from unlike sites and from random leaps. DFT relaxed 6 structures: the lowest of those and some sites picked for their strain or bonding. The perfect crystal was searched likewise, with 1 in DFT.", "known_errors": "This kind of calculation narrowly missed its check against measurements. r²SCAN gave 9 of 13 bindings within a factor of 1.5 (median error 18%), while H in Al, N in Fe, O in Ta and Ag in Al were 36 to 70% too weak. Differences between like cases had 13 of 16 signs right, but a median error of 53%, where 50% was allowed. That covers only the hosts Al, Fe, Ni, Cu, Ag, Ta and W. In a test with embedded-atom potentials, this cell bound a vacancy 16% more strongly in Al and 26% more strongly in Cu than a cell over twice as wide. In 5 DFT repeats, a line at least half as long again changed the binding by 0.015 eV (3%) on average. In 11 random cases, a search twice as wide and from another seed changed none by over 0.03 eV (3%). On nine bindings in Al, Cu, Mo and W, eight of them in smaller cells, r²SCAN in VASP differed by 0.012 eV (2%) on average, and by at most 0.035 eV (9%). On 27 in Al, Nb and Ta it differed by 0.029 eV (4%) on average, and most for Fe, whose moments differed too: by 0.12 eV (14%) in Ta, and by 0.23 eV in Nb, where our DFT code found no binding. In 58 tests of r²SCAN, PBEsol and RPBE on small cells, these settings gave forces within 0.5% of those at 600 eV with the default cores.", "doubts": ["Some of these results are doubtful; see the notes after them."], "binding_energy_eV": {"PBEsol": 0.36, "r²SCAN": 0.39, "RPBE": 0.34}, "agreement": "All find attraction. They span 0.05 eV, or 14% of their mean size.", "by_place": {"about": "PBEsol's binding at each unlike place that it relaxed, on the relaxations' mesh, plus the finer meshes' change of the best place's binding. So the other rows can be 0.1 eV off.", "columns": ["x from the core's middle (Å)", "y", "the clean site's volume (% over the crystal's)", "nearest atoms", "binding (eV)"], "rows": [[-1.6, 1.6, 4.3, "12 Au at 2.83–3.26 Å", 0.36], [-3.1, 1.6, 4.9, "12 Au at 2.83–3.28 Å", 0.36], [-4.6, 1.6, 5.3, "12 Au at 2.82–3.31 Å", 0.34], [-4.2, -0.8, -1.4, "12 Au at 2.80–3.41 Å", 0.04], [-5.6, -0.7, -1.3, "11 Au at 2.79–3.08 Å", 0.02], [15.4, -0.4, 0.0, "12 Au at 2.89–2.95 Å", -0.03, "between the dislocations"]]}, "structures_in_PBEsol": {"about": "Of the main states. Atoms are given in Å from the guest, with z along the line, and at the core y normal to {111}. The crystal's nearest neighbours are 2.89 Å apart. A Löwdin charge depends on its basis, and suits only a comparison of the two places.", "clean_core": {"atoms_unlike_the_crystal's_by_common_neighbour_analysis_in_5.00_ang_of_line": {"hcp": 10, "other": 9}}, "at_the_core": {"ang_from_the_core's_middle": 2.2, "side": "away from the extra half-plane (stretched)", "clean_site's_Voronoi_volume_percent_over_the_crystal's": 4.3, "nearest_atoms": "12 Au at 2.83–3.26 Å", "ang_off_its_site": 0.05, "host_atoms_that_moved_over_0.3_bonds": 0, "Lowdin_charge_e": -0.38, "moment_added_to_the_cell_muB": 0.0, "atoms": ["Sb 0.00 0.00 0.00", "Au 1.62 2.22 0.69", "Au -1.64 2.23 0.64", "Au 0.15 -2.40 -1.56", "Au -0.03 2.20 -1.90", "Au -1.23 -2.46 1.03", "Au -1.68 -0.04 2.44", "Au 1.63 -0.04 2.52", "Au 1.54 -2.43 0.95", "Au 1.59 -0.04 -2.59", "Au -1.68 -0.03 -2.65", "Au 3.18 -0.05 -0.05", "Au -3.26 -0.01 -0.17", "Au -0.02 2.19 3.13", "Au -2.60 -2.44 -1.41", "Au 2.91 -2.42 -1.54", "Au 0.15 -2.39 3.45", "Au 3.09 2.21 -1.84", "Au -3.11 2.26 -1.90"]}, "in_the_perfect_crystal": {"nearest_atoms": "12 Au at 2.93–2.94 Å", "ang_off_its_site": 0.01, "host_atoms_that_moved_over_0.3_bonds": 0, "Lowdin_charge_e": -0.39, "moment_added_to_the_cell_muB": 0.0, "atoms": ["Sb 0.00 0.00 0.00", "Au -1.47 0.00 -2.53", "Au 1.47 0.00 2.53", "Au -1.47 -2.40 -0.83", "Au 1.47 2.40 0.83", "Au -1.47 0.00 2.54", "Au 1.47 0.00 -2.54", "Au -1.47 2.40 0.83", "Au 1.47 -2.40 -0.83", "Au -2.94 0.00 0.00", "Au 2.94 0.00 0.00", "Au 0.00 2.39 -1.71", "Au 0.01 -2.40 1.71", "Au 0.00 2.36 3.32", "Au 0.00 -2.36 -3.32", "Au 2.89 2.36 -1.67", "Au -2.89 -2.36 1.68", "Au -2.90 2.36 -1.67", "Au 2.90 -2.36 1.67"]}}, "notes_on_the_results": {"doubts": ["The other methods borrow the main one's correction for the k-mesh. For this guest their difference from it changes between perfect supercells, so their bindings may be a tenth or more off."]}, "run_times": ["PBEsol relaxation of the host alone in the dipole's cell, with a search for lower electronic states, in our DFT code (744 atoms): 308 s on one H100.", "a search of a defect's sites and shapes, with the learned potential PET-MAD, 2 runs (288 to 744 atoms): 166 to 284 s each on 16 vCPUs (AMD EPYC 9755).", "PBEsol relaxation of the defect in the dipole's cell, with a search for lower electronic states, in our DFT code, 6 runs (744 atoms): 246 to 257 s each on one H100.", "PBEsol single point of the host alone in the dipole's cell, on a finer mesh, in our DFT code (744 atoms): 249 s on one H100.", "PBEsol single point of the defect in the dipole's cell, on a finer mesh, in our DFT code, 3 runs (744 atoms): 159 to 257 s each on one H100.", "r²SCAN single point of the defect in the dipole's cell, with a search for lower electronic states, in our DFT code (744 atoms): 342 s on one H100.", "r²SCAN single point of the host alone in the dipole's cell, with a search for lower electronic states, in our DFT code (744 atoms): 338 s on one H100.", "RPBE single point of the defect in the dipole's cell, with a search for lower electronic states, in our DFT code (744 atoms): 209 s on one H100.", "RPBE single point of the host alone in the dipole's cell, with a search for lower electronic states, in our DFT code (744 atoms): 200 s on one H100.", "PBEsol relaxation of the host alone in the perfect supercell, with a search for lower electronic states, in our DFT code (288 atoms): 30 s on one H100.", "PBEsol relaxation of the defect in the perfect supercell, with a search for lower electronic states, in our DFT code (288 atoms): 36 s on one H100.", "PBEsol single point of the host alone in the perfect supercell, on a finer mesh, in our DFT code (288 atoms): 30 s on one H100.", "PBEsol single point of the defect in the perfect supercell, on a finer mesh, in our DFT code (288 atoms): 31 s on one H100.", "r²SCAN single point of the defect in the perfect supercell, with a search for lower electronic states, in our DFT code (288 atoms): 47 s on one H100.", "r²SCAN single point of the host alone in the perfect supercell, with a search for lower electronic states, in our DFT code (288 atoms): 42 s on one H100.", "RPBE single point of the defect in the perfect supercell, with a search for lower electronic states, in our DFT code (288 atoms): 29 s on one H100.", "RPBE single point of the host alone in the perfect supercell, with a search for lower electronic states, in our DFT code (288 atoms): 31 s on one H100."]}